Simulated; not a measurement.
{"formula": "Y2Pd6Sb3", "space_group": "P-62m", "property": "plasma frequency and Fermi velocity", "method": {"name": "r²SCAN", "program": "The DFT code and BoltzTraP2 26.3.1", "known_error": "In our tests on 28 metals, its plasma frequencies missed the measured ones by 13% in the median and were mostly too high, most of all in the magnets Fe and FeSn, at 1.7 and 2.6 times the measured."}, "notes": ["BoltzTraP2 interpolated the bands from 209 irreducible k-points. The sums over the Fermi surface are at 300 K, without spin–orbit coupling. The plasma frequency is Drude's, unscreened. All electrons are taken to have one mean free path λ, which isn't calculated. Correlations that make electrons heavier are left out."], "values": {"plasma_frequency_eV": 2.9, "rms_fermi_velocity_1e5_m_per_s": 4.04, "resistivity_times_mean_free_path_1e-16_ohm_m2": 24.9, "lowest_plasma_frequency_eV": 2.89, "highest_plasma_frequency_eV": 2.92, "resistivity_times_mean_free_path_along_best_axis_1e-16_ohm_m2": 23.3, "resistivity_times_mean_free_path_along_worst_axis_1e-16_ohm_m2": 25.8}, "structure": {"cell": {"a": 7.664, "c": 4.448}, "sites": [["Y", "2c", "1/3", "2/3", 0], ["Pd", "3f", 0.206, 0, 0], ["Pd", "3g", 0.7108, 0, 0.5], ["Sb", "3g", 0.3785, 0, 0.5]], "relaxed_in": "r²SCAN", "starting_structure": "a guess, made by putting other elements into a known structure and scaling its cell"}, "ground_state": {"method": "r²SCAN", "program": "dft", "energy_above_hull_meV_per_atom": 148, "magnetic_order": "none"}, "notes_on_the_results": {"notes": ["The plasma frequency is 2.89 eV in the ab plane and 2.92 along c, with a root mean square of 2.90. On their own k-mesh, these sums have 0.41 states per eV and atom at the Fermi level.", "The resistivity times λ is 25.8 × 10⁻¹⁶ Ω m² in the ab plane and 23.3 along c, with a harmonic mean of 24.9."]}, "run_times": {"this_property": ["r²SCAN single point with band energies (11 atoms, 225 k-points, bands at 42 k-points): 22 s on 4 vCPUs (AMD EPYC).", "r²SCAN single point with band energies, 4 runs (11 atoms, 225 k-points): from 13 s (bands at 96 k-points) to 46 s (bands at 320 k-points) on 16 vCPUs, summing to 1.9 min.", "BoltzTraP2, band interpolation and Boltzmann transport, 3 runs (11 atoms, 6 bands): from 3 s (96 irreducible k-points) to 4 s (209 irreducible k-points) on 4 vCPUs (Intel Xeon), summing to 11 s.", "Together these used 33 vCPU-minutes."]}}